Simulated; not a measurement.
{"film": "amorphous InGaZnO₄ (cooled at 270 K/ps)", "defect": "one added O", "series": "Added O atoms in amorphous InGaZnO₄ (cooled at 270 K/ps), from site to site", "method": "Plane-wave PAW DFT in our DFT code, at the one k-point (¼, ¼, ¼) and at the film's own fixed lattice. r²SCAN found the structures, with the middle of a smooth cutoff at 330 eV in the searches and then at 540 eV. HSE06, DD-PBE0 and HISS are single points at those structures, at 510 eV. DD-PBE0 has 1/ε∞ = 0.279 of exact exchange, by the film's calculated ε∞, and HISS is a double range-separated hybrid. An even number of electrons was relaxed without spin, and then tested for a lower magnetic state in r²SCAN, but in the hybrids only at a peroxide's saddles with a narrow gap. \"HSE06, relaxed\" is no single point, but has each structure converged again in HSE06. At each charge DFT relaxed starting structures about the site. Where a first round of those gave a form of the wanted sort, with an even number of electrons, a learned potential proposed more. The lowest form of that sort was taken, which needn't be the lowest in the cell. Where hops were searched, it then settled, step by step, into any lower minimum that it reaches with its charge kept, either over less than 0.2 eV or, if that minimum is no hop away, by a way no higher than its lowest hop. The film wasn't annealed about it. At −2 the added O is an oxide ion like the rest, and is taken to be the one that is left over when all O are matched to the perfect film's sites by the least movement. At 0 two O are bonded, as a peroxide. The first starts lay within about 3.5 Å of the chosen O, and were followed wherever they relaxed to. The charge −1, which has one hole within 4.2 Å of the added O, was searched from their forms. A single hole counts as trapped if two atoms have at least 0.45 of its spin in r²SCAN, by Hirshfeld's moments. r²SCAN tends to spread a hole, and to distort the film too little about it. It may find none where a hybrid would, and the hybrids' single points may bind one too weakly. That, or a missed form, would make the correlation energy U too low. So a hole was also relaxed in HSE06 directly, with the metals pushed back from one O near the defect, and the spin set there. It began from r²SCAN's lowest minimum, or from the form with no hole, and r²SCAN's starts may include its result. In \"HSE06, relaxed\", levels and comparisons between sites take the lower of the two forms, unless that hole went over 4.2 Å away. Where it's over 0.1 eV the lower, those comparisons leave out the other methods' values that involve this charge, as a film's means always do. They leave out those values in every method where HSE06's hole didn't stay at the defect, and r²SCAN's lies over 0.2 eV above one that spread or went elsewhere. A hop moves the defect by over 1.5 Å, or changes which anions are bonded to each other. It keeps its charge all the way, and in r²SCAN has a barrier back of at least 0.15 eV. Ways on which the charge leaves for a band weren't aimed at, and don't count. An oxide ion often moves by pushing on the next, so any O within 3 Å of it may make that move. But where the spare's own place moves no more than 1.5 Å, it's called a rearrangement, and isn't ranked among the ion's hops. A peroxide's paths were searched without spin, so a lower one on which its two holes part would be missed. A hop's barrier is r²SCAN's highest saddle over the start, with no zero-point energy or correction for images. Where it has several, those within 0.1 eV of that one were tested too, and some lower ones, as where its prefactor is large. So was every saddle at which a peroxide's bond is over 1.6 Å long, or shared with a third O, as the hybrids raise those. Its rate adds the waiting time over any of them that lengthens the wait by a quarter or more in some method. An untested one may still be the slowest. A rate is along that one way, and counts no time in any minimum but the start. A hop's end may fall further. A single hop may be undone, so these aren't the activation energies of diffusion. Climbing-image nudged elastic bands (NEBs) ran towards the likeliest neighbouring minima. A saddle was sought at each hump, and any that converged was relaxed down both sides, until saddles, or NEBs with no hump, joined the two ends, or a few rounds had run. The lowest hops found are given, with each sort of end in turn. Rates are from harmonic transition-state theory with quantum modes and no thermal expansion, times Skodje and Truhlar's tunnelling factor for a parabolic barrier. A prefactor is one saddle's rate divided by exp(−barrier/kT), so it includes the zero-point energy, which the barrier leaves out. Every method's rate has r²SCAN's prefactor, in which any other mode within 15 cm⁻¹ of zero counts as 15. The modes are the whole cell's, at the lower cutoff. Structures and charges are r²SCAN's. A way that was still unjoined after a few rounds of NEBs was dropped, unless those put it under every joined hop, in which case more were run. In, Ga and Zn count as bonded to O, F or N within 2.65, 2.35 and 2.5 Å, and to Cl within 0.35 more. Two anions are bonded within 2.1 Å, or 2.3 with Cl. A metal's count of O leaves out an added O₂. Its bond to O is broken or made if it passes that length by 0.15 Å on both sides.", "film's_making": "The film is modelled by 8 cubic, periodic and stoichiometric cells of 168 atoms, with no surface and no hydrogen of their own. A learned potential cooled each from a melt, at 270 K/ps from 1,900 to 700 K, at no pressure. r²SCAN relaxed the cells to zero pressure, though a cube keeps a shear stress of about 1 GPa, and aged them: it put a vacancy (neutral, and +2) or a proton at each O, or a hydride beside each metal atom, relaxed, undid that and relaxed again, and kept any form that was over 0.04 eV lower with no O–O or metal–metal bond. A wider search can still find lower ones. A sputtered or ALD film isn't made so, and its structure may differ.", "known_errors": "At 14 sites of seven such defects in two compositions, r²SCAN's search was repeated with about twice the starts and paths. Two, of F and Cl in an O's place, found lower starts and hadn't ended. Of the others' 14 lowest barriers, eight stayed within 0.05 eV, and six fell, by 3 to 23%, so a lower hop is often missed. Converged again in cells four times as large, in r²SCAN at the lower cutoff, 13 barriers moved by 0.06 eV (root mean square; 4% of their mean), and one of them by about 20%. Another, which moves 26 atoms, didn't converge there. At the same structures, 94 r²SCAN barriers, none of them O₂'s, differed in VASP by 0.05 eV (root mean square; 4% of their mean), and the oxide ion's by 9%. Against the RPA at the same structures, 131 barriers of F, Cl, N₂ and the oxide ion differed by 8% in r²SCAN, 4% in HSE06, 5% in DD-PBE0 and 14% in HISS (root mean squares, over their mean of 1.3 eV). But 31 of a peroxide were on average 5% under the RPA's in r²SCAN, and 28% over it in HSE06, 33% in DD-PBE0 and 55% in HISS. These defects' prefactors weren't tested, and nor was the harmonic approximation.", "lab_check": "We know of no measured barrier or rate that is surely this defect's, so these values are unchecked.", "cell": {"atoms": "In24 Ga24 Zn24 O96", "side_Å": 13.05, "film's_density_g/cm³": 5.75}, "site": "cell 2, site 133, an O that was chosen at random, apart from its cell's others", "charges": [{"charge": "−2", "start": {"it_is": "an oxide ion", "its_anions": [{"atom": "O", "its_metals_(and_how_many_O_each_has)": "Ga at 2.03 Å (5 O), Zn at 2.04 Å (5 O), In at 2.12 Å (6 O), In at 2.14 Å (6 O)", "Bader_charge_e": -1.3}]}, "other_charges'_lowest_forms,_with_electrons_at_the_conduction_edge": {"0": {"away_Å": 6.0, "over_this_start,_with_that_move_but_no_barrier_eV": {"r²SCAN": 1.48, "HSE06": 1.79, "DD-PBE0": 2.62, "HISS": 2.52, "HSE06, relaxed": 1.84}}, "−1": {"away_Å": 0.7, "over_this_start,_with_that_move_but_no_barrier_eV": {"r²SCAN": 0.96, "HSE06": 1.42, "DD-PBE0": 1.85, "HISS": 1.89, "HSE06, relaxed": 1.41}}}, "search": "43 relaxations at neighbouring places, 45 NEBs and 48 saddles, some of which may be the same", "hops": [{"hop": "the spare oxide ion moves on", "the_spare's_place_moves,_whichever_O_takes_it,_by_Å": 1.56, "saddles_on_the_way": 2, "film's_change": {"furthest_move": "O by 1.56 Å", "move_over_0.5_Å": "3 O, 2 Ga and 1 Zn", "bonds_broken": "1 In–O and 3 Ga–O", "bonds_made": "2 Ga–O and 1 Zn–O"}, "saddle": {"its_unstable_mode_moves_most": "Ga", "moving_O's_metals": "Zn at 1.95 Å (4 O), In at 2.12 Å (6 O), Ga at 2.17 Å (5 O)", "atoms_within_3.5_Å_of_the_moving_O_xyz": "O 0.00 0.00 0.00; Zn 1.04 -1.57 0.52; In -2.01 -0.04 0.69; Ga 0.91 0.99 -1.70; Ga 1.58 1.59 1.24; O 1.32 -0.02 2.30; O 2.38 1.31 -0.38; O -0.20 -0.09 -2.79; O 2.40 -1.42 -0.79; O -2.47 1.06 -1.14; Ga -1.91 -0.49 -2.20; O 0.18 2.66 -1.45; O -1.55 1.02 2.45; O -2.66 -1.52 -0.73; Ga -0.05 0.65 3.41", "imaginary_wavenumber_cm⁻¹": 78}, "end": {"it_is": "an oxide ion", "its_anions": [{"atom": "O", "its_metals_(and_how_many_O_each_has)": "Ga at 1.95 Å (5 O), Zn at 2.04 Å (4 O), Zn at 2.07 Å (5 O), In at 2.13 Å (6 O)", "Bader_charge_e": -1.31}]}, "end_over_the_start_eV": {"r²SCAN": 0.31, "HSE06": 0.36, "DD-PBE0": 0.38, "HISS": 0.47, "HSE06, relaxed": 0.36}, "barrier_eV": {"r²SCAN": 0.66, "HSE06": 0.8, "DD-PBE0": 0.84, "HISS": 1.04, "HSE06, relaxed": 0.8}, "barrier's_range_across_methods": {"eV": 0.39, "percent_of_their_mean": 47}, "zero-point_change_eV": -0.08, "rates": {"100 °C": {"prefactor_THz": 32.0, "log10_of_the_rate_per_second": {"r²SCAN": 4.6, "HSE06": 2.7, "DD-PBE0": 2.1, "HISS": -0.6, "HSE06, relaxed": 2.8}, "range_in_decades": 5.2}, "250 °C": {"prefactor_THz": 22.0, "log10_of_the_rate_per_second": {"r²SCAN": 7.0, "HSE06": 5.6, "DD-PBE0": 5.2, "HISS": 3.3, "HSE06, relaxed": 5.7}, "range_in_decades": 3.7}, "400 °C": {"prefactor_THz": 18.0, "log10_of_the_rate_per_second": {"r²SCAN": 8.3, "HSE06": 7.3, "DD-PBE0": 6.9, "HISS": 5.4, "HSE06, relaxed": 7.3}, "range_in_decades": 2.9}}}, {"hop": "the spare oxide ion moves on", "the_spare's_place_moves,_whichever_O_takes_it,_by_Å": 4.93, "saddles_on_the_way": 2, "film's_change": {"furthest_move": "O by 2.81 Å", "move_over_0.5_Å": "6 O, 2 Zn and 1 In", "bonds_broken": "4 In–O, 2 Ga–O and 1 Zn–O", "bonds_made": "2 In–O, 2 Ga–O and 3 Zn–O"}, "saddle": {"its_unstable_mode_moves_most": "Zn", "moving_O's_metals": "Ga at 1.78 Å (4 O), Zn at 1.92 Å (4 O), In at 2.25 Å (6 O)", "atoms_within_3.5_Å_of_the_moving_O_xyz": "O 0.00 0.00 0.00; Ga -0.17 0.06 -1.77; Zn -0.37 1.11 1.52; In 0.95 -1.62 1.24; O -0.46 -0.64 2.45; O -0.29 -1.76 -2.12; O 1.71 1.14 2.09; O 2.81 -0.78 0.46; Ga -2.13 -1.21 1.80; O 1.38 0.50 -2.73; O -1.18 1.26 -2.77; O -2.27 -2.41 0.37; O -2.92 0.41 1.55; Ga -1.31 -2.91 -1.15; Ga 3.20 0.94 0.98", "imaginary_wavenumber_cm⁻¹": 19}, "end": {"it_is": "an oxide ion", "its_anions": [{"atom": "O", "its_metals_(and_how_many_O_each_has)": "Zn at 1.96 Å (4 O), Zn at 2.06 Å (4 O), Ga at 2.07 Å (5 O), In at 2.10 Å (6 O)", "Bader_charge_e": -1.31}]}, "end_over_the_start_eV": {"r²SCAN": 0.05, "HSE06": 0.06, "DD-PBE0": 0.07, "HISS": 0.06, "HSE06, relaxed": 0.06}, "barrier_eV": {"r²SCAN": 0.72, "HSE06": 0.79, "DD-PBE0": 0.82, "HISS": 0.91, "HSE06, relaxed": 0.77}, "barrier's_range_across_methods": {"eV": 0.19, "percent_of_their_mean": 24}, "zero-point_change_eV": -0.02, "rates": {"100 °C": {"prefactor_THz": 6.7, "log10_of_the_rate_per_second": {"r²SCAN": 3.1, "HSE06": 2.2, "DD-PBE0": 1.8, "HISS": 0.5, "HSE06, relaxed": 2.5}, "range_in_decades": 2.6}, "250 °C": {"prefactor_THz": 6.0, "log10_of_the_rate_per_second": {"r²SCAN": 5.8, "HSE06": 5.2, "DD-PBE0": 4.9, "HISS": 4.0, "HSE06, relaxed": 5.4}, "range_in_decades": 1.9}, "400 °C": {"prefactor_THz": 5.7, "log10_of_the_rate_per_second": {"r²SCAN": 7.4, "HSE06": 6.9, "DD-PBE0": 6.6, "HISS": 5.9, "HSE06, relaxed": 7.0}, "range_in_decades": 1.4}}}], "barriers_of_the_other_hops_that_were_found,_in_r²SCAN_at_the_lower_cutoff_eV": [1.07, 1.35]}, {"charge": "0", "start": {"it_is": "a peroxide ion", "bonds": ["O–O at 1.477 Å"], "its_anions": [{"atom": "O", "its_metals_(and_how_many_O_each_has)": "In at 2.15 Å (6 O), In at 2.21 Å (6 O), Zn at 2.36 Å (5 O)", "Bader_charge_e": -0.74}, {"atom": "O", "its_metals_(and_how_many_O_each_has)": "Zn at 1.99 Å (4 O), Zn at 2.12 Å (4 O)", "Bader_charge_e": -0.67}]}, "other_charges'_lowest_forms,_with_electrons_at_the_conduction_edge": {"−1": {"away_Å": 6.4, "over_this_start,_with_that_move_but_no_barrier_eV": {"r²SCAN": -0.52, "HSE06": -0.37, "DD-PBE0": -0.77, "HISS": -0.63, "HSE06, relaxed": -0.43}}, "−2": {"away_Å": 6.0, "over_this_start,_with_that_move_but_no_barrier_eV": {"r²SCAN": -1.48, "HSE06": -1.79, "DD-PBE0": -2.62, "HISS": -2.52, "HSE06, relaxed": -1.84}}}, "search": "36 relaxations at neighbouring places, 36 NEBs and 43 saddles, some of which may be the same", "hops": [{"hop": "the O–O bond passes to another pair of O", "saddles_on_the_way": 3, "film's_change": {"furthest_move": "O by 1.17 Å", "move_over_0.5_Å": "3 O and 2 Zn", "bonds_broken": "1 In–O and 1 Zn–O", "bonds_made": "2 Zn–O"}, "saddle": {"its_unstable_mode_moves_most": "O", "bonds": ["O–O at 1.838 Å"], "its_anions": [{"atom": "O", "its_metals_(and_how_many_O_each_has)": "Ga at 1.85 Å (4 O), Zn at 2.01 Å (5 O), Zn at 2.07 Å (5 O)", "Bader_charge_e": -0.97}, {"atom": "O", "its_metals_(and_how_many_O_each_has)": "Zn at 1.97 Å (5 O), Zn at 2.01 Å (5 O), Zn at 2.38 Å (5 O)", "Bader_charge_e": -0.65}], "moving_O's_metals": "Zn at 1.97 Å (5 O), Zn at 2.01 Å (5 O), Zn at 2.38 Å (5 O)", "atoms_within_3.5_Å_of_the_moving_O_xyz": "O 0.00 0.00 0.00; O 1.66 -0.25 -0.75; Zn 0.09 -1.48 -1.30; Zn -1.04 1.71 0.25; O -1.67 -0.40 1.21; Zn 2.03 -0.09 1.22; O 1.19 -1.70 1.93; O -2.39 -1.35 -1.39; O 0.01 2.98 -0.83; Ga 2.09 0.94 -2.09; Zn -0.50 -1.19 2.84; O -0.29 -3.09 -0.34; O 1.78 1.72 1.90; In -2.16 -2.40 0.45; O -2.57 1.77 -1.06; O 0.63 1.23 -3.13; O -1.67 2.29 2.02", "imaginary_wavenumber_cm⁻¹": 295}, "end": {"it_is": "a peroxide ion", "bonds": ["O–O at 1.497 Å"], "its_anions": [{"atom": "O", "its_metals_(and_how_many_O_each_has)": "Ga at 1.86 Å (4 O), Zn at 1.99 Å (4 O)", "Bader_charge_e": -0.74}, {"atom": "O", "its_metals_(and_how_many_O_each_has)": "Zn at 1.88 Å (4 O), Zn at 2.10 Å (5 O)", "Bader_charge_e": -0.68}]}, "end_over_the_start_eV": {"r²SCAN": 0.92, "HSE06": 0.94, "DD-PBE0": 0.93, "HISS": 0.91, "HSE06, relaxed": 0.93}, "barrier_eV": {"r²SCAN": 1.35, "HSE06": 1.72, "DD-PBE0": 1.78, "HISS": 1.99, "HSE06, relaxed": 1.7}, "barrier's_range_across_methods": {"eV": 0.64, "percent_of_their_mean": 38}, "zero-point_change_eV": -0.02, "rates": {"100 °C": {"prefactor_THz": 41.0, "log10_of_the_rate_per_second": {"r²SCAN": -4.6, "HSE06": -9.6, "DD-PBE0": -10.4, "HISS": -13.3, "HSE06, relaxed": -9.4}, "range_in_decades": 8.7}, "250 °C": {"prefactor_THz": 38.0, "log10_of_the_rate_per_second": {"r²SCAN": 0.6, "HSE06": -3.0, "DD-PBE0": -3.5, "HISS": -5.6, "HSE06, relaxed": -2.8}, "range_in_decades": 6.2}, "400 °C": {"prefactor_THz": 36.0, "log10_of_the_rate_per_second": {"r²SCAN": 3.5, "HSE06": 0.7, "DD-PBE0": 0.3, "HISS": -1.3, "HSE06, relaxed": 0.8}, "range_in_decades": 4.8}}}], "barriers_of_the_other_hops_that_were_found,_in_r²SCAN_at_the_lower_cutoff_eV": [1.37, 1.39, 1.46, 1.55, 1.68], "notes": ["While its hops were searched, it settled 0.06 eV under the first search's lowest form, in r²SCAN, and they start from there.", "r²SCAN's search also met a minimum 0.14 eV under the start, with the defect 3.5 Å away and 5 of the atoms moved by over 0.5 Å.", "In r²SCAN, HSE06, DD-PBE0, HISS and relaxed HSE06, another charge's lowest form lies under the top of every hop that was found, so it may sooner change its charge in a film that has free electrons. Doing so in place may take more."]}], "note_on_the_runs": "A run of rough relaxations has up to four, with the time of all and the steps of the longest.", "run_times": ["rough r²SCAN relaxations of a search, in our DFT code, 28 runs (169 atoms): 442 to 2,901 s each on 4 vCPUs (AMD EPYC, Intel Xeon).", "rough r²SCAN bands, with their saddles and descents, in our DFT code, 81 runs (169 atoms): 200 to 6,948 s each on 4 vCPUs (AMD EPYC, AMD EPYC 9755, Intel Xeon).", "r²SCAN saddle search and single point, in our DFT code, 3 runs (169 atoms): 206 to 1,086 s each on 8 vCPUs (AMD EPYC).", "single points in HSE06, DD-PBE0, HISS, with the search for lower states, in our DFT code, 6 runs (169 atoms): 40 to 84 s each on one H100.", "HSE06 saddle search and single point, in our DFT code, 3 runs (169 atoms): 35 to 89 s each on one H100.", "r²SCAN relaxation and single point, in our DFT code, 3 runs (169 atoms): 168 to 455 s each on 8 vCPUs (AMD EPYC, Intel Xeon).", "HSE06 relaxation and single point, in our DFT code, 3 runs (169 atoms): 22 to 39 s each on one H100.", "the whole cell's rough r²SCAN force constants, by finite differences, in our DFT code, 6 runs (169 atoms): 171 to 242 s each on one H100.", "single points in r²SCAN, HSE06, DD-PBE0, HISS, with the search for lower states, in our DFT code, 2 runs (169 atoms): 54 to 56 s each on one H100."]}